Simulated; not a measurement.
{"formula": "WSe4At", "space_group": "P-1", "property": "Bader charges", "method": {"name": "r²SCAN+rVV10, with Bader's analysis of the density", "program": "our DFT code", "known_error": "In our tests on over 100 crystals, our DFT code's and VASP's mean charges of an element differed by 0.01 e in the median, and by about 0.3 e at most, in perchlorates, where our DFT code's match a calculation with all the electrons."}, "notes": ["Sites are numbered by element in the order of the structure's list, and are given only where an element's atoms differ by 0.05 e or more.", "A Bader charge is not an oxidation state: in a salt it's usually smaller, and in an alloy it also counts how the atoms share the space.", "Our own script averages the atoms' charges, and gives any maximum of the density on a bond between two like atoms of a non-metal or metalloid to those atoms.", "The values leave out spin–orbit coupling.", "The remaining notes are on the crystal's structure and ground state.", "Nearly all the compounds of At from which the hull is built are copies of like elements' compounds, so a missing competing phase is likelier than usual.", "Spin–orbit coupling, left out unless a result names it, is strong in At. In our r²SCAN tests it raised four astatides' formation energies by 0.2 eV per At atom, lowered KAtF₄'s by as much, and narrowed the astatides' gaps by up to 0.9 eV.", "The gap in r²SCAN+rVV10 is typically 20 to 30% too narrow, by our tests.", "With spin–orbit coupling a gap in r²SCAN+rVV10 is usually too narrow, so it needn't be nearer the real one than the gap without."], "caution": "The crystal's structure or ground state is in some doubt; see the notes after the results.", "values": {"mean_charges_e": {"W": 1.34, "Se": -0.29, "At": -0.2}, "charges_of_unlike_sites_e": {"Se1": -0.4, "Se2": -0.24, "Se3": -0.27, "Se4": -0.24}, "mean_basin_volumes_Å3": {"W": 13.4, "Se": 27.1, "At": 46.8}}, "structure": {"cell": {"a": 6.37, "b": 7.367, "c": 8.764, "alpha": 116.89, "beta": 102.39, "gamma": 100.58}, "sites": [["W", "2i", 0.2207, 0.0005, 0.4995], ["Se", "2i", -0.004, 0.8074, 0.6209], ["Se", "2i", 0.1337, 0.3262, 0.7202], ["Se", "2i", 0.4131, 0.9397, 0.2448], ["Se", "2i", 0.4355, 0.7232, 0.4836], ["At", "2i", 0.2334, 0.3202, 0.0627]], "relaxed_in": "r²SCAN+rVV10", "starting_structure": "a guess, made by putting other elements into another crystal's structure, with its cell estimated from like compounds, by learned potentials and a fit to DFT's volumes"}, "ground_state": {"method": "r²SCAN+rVV10", "program": "our DFT code", "energy_above_hull_meV_per_atom": 33, "magnetic_order": "none"}, "notes_on_the_results": {"notes": ["The remaining notes are on the crystal's structure and ground state.", "The crystal's relaxation moved far from the starting structure."]}, "run_times": {"this_property": ["Our DFT code, r²SCAN+rVV10 single point with Bader charges (12 atoms, 120 k-points): 32 s on 16 vCPUs (Intel Xeon)."]}}